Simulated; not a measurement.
{"material": "I4/mmm KAgO(101) on R-3 MgPdF₆(01-12)", "family": "junctions of semiconductors and insulators", "design": {"substrate": "MgPdF6", "film": "KAgO", "fit": 1}, "method": "One abrupt interface between two stoichiometric slabs in vacuum, at 0 K, with the film strained to the substrate. Each crystal was relaxed beforehand in r²SCAN+rVV10 in VASP. The learned potential PET-MAD ranked its faces and endings, and with D3 chose the arrangement, and but for a ferromagnet set the film's thinning and inner displacements and each slab's far face, which DFT holds as they are. r²SCAN+rVV10 in our DFT code (PAW, 480 eV, dipole correction) relaxed up to 6 Å on each side of the interface, and the same atoms of each slab alone, for up to three pairs of endings. The values are those of the pair with the highest work of separation less what its two cuts cost in the potential. Band edges are those of the unstrained bulk crystals in HSE06, plus any spin–orbit shift from r²SCAN in VASP, lined up by the atoms' potentials in each slab's middle, and followed to the interface along any field there.", "check_against_measurements": {"summary": "The valence offsets were compared with published measurements on 103 pairs, whatever face was measured, and the conduction offsets on 40, many of them derived from measured gaps. They were 0.91 and 0.93 eV off (root mean square). Half of the valence offsets were within 0.38 eV, but 19 missed by over 1 eV, and the worst by 3.9 eV. Sorted afterwards, those with a face that is said to be made neutral by a partly filled plane, or with a warning of a field, did no better than predicting no change, and those with a gap of over 6 eV were about 1.2 eV off. The work and the dipole are unchecked. About a fifth of the library was added after this comparison: most of its magnets, ordered alloys and semimetals, every crystal of over 24 atoms, and those with Pr, Nd or a noble gas.", "properties": {"valence offset": {"bar": "missed, with a mean error in a change of 0.92 eV, against a bar of 0.35 and 1.76 for predicting no change", "least_change_taken_as_resolved": "0.95 eV"}, "conduction offset": {"bar": "missed, with a mean error in a change of 0.70 eV, against a bar of 0.35 and 1.42 for predicting no change", "least_change_taken_as_resolved": "0.95 eV"}}}, "warnings": ["Nothing tests whether the two crystals would react, or whether this interface could be grown. Other faces, endings or oxygen contents can give very different values."], "caution": "Some of these results are doubtful; see the notes after them.", "substrate": {"formula": "MgPdF6", "space_group": "R-3", "lattice_lengths_A": [4.859, 4.859, 13.521], "face": "(01-12)", "cells_in_the_ending": 1, "outer_planes_before_relaxing": "F, F₂ at 1.2 Å, MgPd at 1.8 Å, F₂ at 2.3 Å", "hse06_gap_eV": 4.24, "spin_orbit_coupling_included": true, "bare_ionisation_energy_eV": 11.01, "bare_electron_affinity_eV": 6.77}, "film": {"formula": "KAgO", "space_group": "I4/mmm", "lattice_lengths_A": [9.773, 9.773, 5.406], "face": "(101)", "cells_in_the_ending": 1, "outer_planes_before_relaxing": "K, O at 1.0 Å, KAg₂ at 1.6 Å, O₂ at 2.4 Å", "hse06_gap_eV": 2.96, "spin_orbit_coupling_included": true, "bare_ionisation_energy_eV": 3.65, "bare_electron_affinity_eV": 0.69}, "fit": "1 cell of KAgO(101) on 2 of MgPdF₆(01-12), with [1-1-1] along [20-2-1], in 51.6 Å² and 144 atoms; the film is strained by −0.6% and −4.9% in the plane and +3.1% along its normal", "values": {"valence_offset_eV": 2.74, "conduction_offset_eV": 1.47, "work_of_separation_J_per_m2": 0.94, "shortest_distance_across_A": 2.31, "interface_dipole_eV": -4.62, "alignment": "staggered (type II), with the lower conduction edge in MgPdF₆ and the higher valence edge in KAgO"}, "standard_errors": {}, "definitions": {"valence_offset_eV": "The film's valence edge less the substrate's.", "conduction_offset_eV": "The film's conduction edge less the substrate's.", "work_of_separation_J_per_m2": "The energy to part the interface into two relaxed slabs, with the film still strained.", "shortest_distance_across_A": "The shortest distance between an atom of the substrate and one of the film.", "interface_dipole_eV": "How far joining raises the film's levels against the substrate's, from where a common vacuum level puts them."}, "search": ["the learned potential PET-MAD, with D3's dispersion, relaxed 32 placings, and has a work of separation of 1.31 J/m² for this one", "MgPdF₆ ends, before relaxing and in one cell of its face, in F, F₂ at 1.2 Å, MgPd at 1.8 Å, F₂ at 2.3 Å", "KAgO ends, before relaxing and in one cell of its face, in K, O at 1.0 Å, KAg₂ at 1.6 Å, O₂ at 2.4 Å"], "other_endings": [], "bonding": "shortest distance across 2.31 Å (Ag–F, the film's atom first); contacts within 1.17 times their covalent radii and 0.7 Å of both atoms' shortest: Ag–F 1.9 per nm² at 2.31 Å, K–F 15.5 per nm² at 2.66–2.92 Å, K–Mg 1.9 per nm² at 3.09 Å", "structure": {"cell_A": [[4.859, 5.309, 0.0], [-4.859, 5.309, 0.0], [0.0, 0.0, 56.0]], "symbols": "F F F Mg Pd F F F F F F Mg Pd F F F F F F Mg Pd F F F F F F Mg Pd F F F F F F Mg Pd F F F F F F Mg Pd F F F F F F Mg Pd F F F F F F Mg Pd F F F F F F Mg Pd F F F F F F Mg Pd F F F F F F Mg Pd F F F F F F Mg Pd F F F K O K Ag Ag O O Ag Ag K O K K O K Ag Ag O O Ag Ag K O K K O K Ag Ag O O Ag Ag K O K K O K Ag Ag O O Ag Ag K O K", "substrate_atoms": 96, "positions_from_the_learned_potential_A": [[-0.69, 7.64, 7.22], [1.55, 3.16, 8.41], [-3.98, 5.82, 8.4], [2.35, 4.76, 9.15], [0.01, 2.14, 8.94], [-0.84, 9.1, 9.45], [-1.54, 6.43, 9.45], [0.72, 1.93, 10.76], [1.63, 4.59, 10.92], [-0.9, 5.36, 12.06], [-1.62, 8.05, 12.08], [0.0, 1.72, 12.6], [2.42, 4.38, 12.65], [-3.25, 6.02, 13.18], [0.87, 3.4, 13.19], [3.17, 4.15, 14.4], [-0.74, 6.82, 14.46], [1.56, 2.26, 15.67], [0.82, 4.95, 15.68], [2.43, 3.95, 16.22], [0.0, 1.29, 16.22], [-0.82, 8.25, 16.75], [-1.56, 5.63, 16.77], [0.74, 1.07, 17.97], [1.69, 3.74, 18.04], [3.99, 4.49, 19.24], [-1.61, 7.18, 19.26], [0.0, 0.86, 19.79], [2.43, 3.52, 19.79], [1.61, 5.16, 20.32], [0.87, 2.54, 20.34], [-1.69, 8.6, 21.54], [-0.74, 5.96, 21.61], [-3.3, 6.71, 22.81], [0.82, 4.09, 22.83], [2.43, 3.09, 23.37], [0.01, 0.43, 23.34], [-0.85, 7.36, 23.97], [3.38, 4.72, 24.06], [-3.98, 5.53, 25.04], [1.63, 2.85, 25.32], [-1.17, 8.93, 26.96], [-1.83, 6.23, 26.71], [-0.11, 10.47, 26.55], [2.08, 2.53, 27.18], [1.12, 4.16, 27.79], [0.52, 1.42, 27.61], [-2.34, 7.66, 29.06], [-0.69, 2.33, 7.22], [1.55, 8.47, 8.41], [0.88, 5.82, 8.4], [-2.51, 4.76, 9.15], [0.01, 7.45, 8.94], [-0.84, 3.79, 9.45], [3.32, 6.43, 9.45], [0.72, 7.24, 10.76], [-3.23, 4.59, 10.92], [3.96, 5.36, 12.06], [-1.62, 2.74, 12.08], [0.0, 7.03, 12.6], [-2.44, 4.38, 12.65], [1.61, 6.02, 13.18], [0.87, 8.71, 13.19], [-1.69, 4.15, 14.4], [-0.74, 1.51, 14.46], [1.56, 7.57, 15.67], [-4.04, 4.95, 15.68], [-2.43, 3.95, 16.22], [0.0, 6.6, 16.22], [-0.82, 2.94, 16.75], [3.3, 5.63, 16.77], [0.74, 6.38, 17.97], [-3.17, 3.74, 18.04], [-0.87, 4.49, 19.24], [-1.61, 1.87, 19.26], [0.0, 6.17, 19.79], [-2.43, 3.52, 19.79], [-3.25, 5.16, 20.32], [0.87, 7.85, 20.34], [-1.69, 3.29, 21.54], [4.12, 5.96, 21.61], [1.56, 6.71, 22.81], [0.82, 9.4, 22.83], [-2.43, 3.08, 23.35], [-0.0, 5.74, 23.35], [-0.84, 2.05, 23.97], [-1.53, 4.74, 23.99], [0.76, 5.49, 25.11], [1.56, 8.12, 25.28], [-1.1, 3.58, 26.59], [3.06, 6.16, 26.67], [-0.16, 5.27, 26.73], [2.21, 7.87, 27.08], [-3.56, 4.19, 27.57], [0.68, 6.8, 27.66], [-1.98, 2.36, 28.9], [-3.22, 4.3, 48.78], [0.13, 0.66, 47.88], [0.03, 6.8, 47.13], [1.57, 1.86, 47.11], [-1.39, 1.8, 47.22], [-1.84, 8.33, 46.3], [1.98, 8.35, 46.52], [-1.42, 4.25, 45.7], [1.56, 4.27, 45.62], [0.04, 9.9, 45.54], [0.04, 5.45, 44.92], [1.81, 7.16, 43.97], [-1.71, 7.14, 43.93], [0.06, 8.84, 43.0], [0.07, 4.46, 42.41], [-3.32, 4.73, 42.27], [3.45, 4.72, 42.26], [-1.87, 5.96, 41.53], [2.0, 5.95, 41.52], [-1.41, 1.87, 40.78], [1.54, 1.87, 40.79], [0.06, 7.45, 40.63], [0.06, 3.06, 40.04], [1.82, 4.7, 39.08], [-1.69, 4.71, 39.09], [0.06, 6.35, 38.13], [0.07, 1.97, 37.54], [1.54, 7.55, 37.39], [-1.41, 7.54, 37.38], [-1.87, 3.47, 36.65], [2.0, 3.46, 36.64], [3.45, 4.69, 35.9], [-3.32, 4.69, 35.91], [0.06, 4.96, 35.76], [0.06, 0.6, 35.23], [1.83, 2.29, 34.21], [-1.68, 2.26, 34.12], [0.1, 3.88, 33.18], [0.09, 10.33, 32.69], [1.54, 5.1, 32.41], [-1.39, 5.08, 32.5], [2.95, 6.38, 31.7], [-2.8, 6.41, 31.94], [-1.38, 7.65, 31.23], [1.54, 7.72, 31.09], [0.18, 2.39, 30.44], [0.02, 8.93, 30.61], [3.14, 5.04, 29.29]], "relaxed_positions_A": [[-0.69, 7.64, 7.22], [1.55, 3.16, 8.41], [-3.98, 5.82, 8.4], [2.35, 4.76, 9.15], [0.01, 2.14, 8.94], [-0.84, 9.1, 9.45], [-1.54, 6.43, 9.45], [0.72, 1.93, 10.76], [1.63, 4.59, 10.92], [-0.9, 5.36, 12.06], [-1.62, 8.05, 12.08], [0.0, 1.72, 12.6], [2.42, 4.38, 12.65], [-3.25, 6.02, 13.18], [0.87, 3.4, 13.19], [3.17, 4.15, 14.4], [-0.74, 6.82, 14.46], [1.56, 2.26, 15.67], [0.82, 4.95, 15.68], [2.43, 3.95, 16.22], [0.0, 1.29, 16.22], [-0.82, 8.25, 16.75], [-1.56, 5.63, 16.77], [0.74, 1.07, 17.97], [1.69, 3.74, 18.04], [3.99, 4.49, 19.24], [-1.61, 7.18, 19.26], [0.0, 0.86, 19.79], [2.43, 3.52, 19.79], [1.61, 5.16, 20.32], [0.87, 2.54, 20.34], [-1.69, 8.6, 21.54], [-0.74, 5.96, 21.61], [-3.3, 6.71, 22.81], [0.82, 4.09, 22.83], [2.4, 3.08, 23.46], [0.01, 0.43, 23.34], [-0.83, 7.36, 23.93], [3.35, 4.75, 23.98], [-4.0, 5.55, 25.04], [1.68, 2.89, 25.29], [-1.04, 9.04, 26.96], [-1.77, 6.25, 26.72], [0.03, 10.56, 26.69], [2.14, 2.59, 27.23], [1.16, 4.24, 27.86], [0.51, 1.38, 27.86], [-2.22, 7.74, 29.12], [-0.69, 2.33, 7.22], [1.55, 8.47, 8.41], [0.88, 5.82, 8.4], [-2.51, 4.76, 9.15], [0.01, 7.45, 8.94], [-0.84, 3.79, 9.45], [3.32, 6.43, 9.45], [0.72, 7.24, 10.76], [-3.23, 4.59, 10.92], [3.96, 5.36, 12.06], [-1.62, 2.74, 12.08], [0.0, 7.03, 12.6], [-2.44, 4.38, 12.65], [1.61, 6.02, 13.18], [0.87, 8.71, 13.19], [-1.69, 4.15, 14.4], [-0.74, 1.51, 14.46], [1.56, 7.57, 15.67], [-4.04, 4.95, 15.68], [-2.43, 3.95, 16.22], [0.0, 6.6, 16.22], [-0.82, 2.94, 16.75], [3.3, 5.63, 16.77], [0.74, 6.38, 17.97], [-3.17, 3.74, 18.04], [-0.87, 4.49, 19.24], [-1.61, 1.87, 19.26], [0.0, 6.17, 19.79], [-2.43, 3.52, 19.79], [-3.25, 5.16, 20.32], [0.87, 7.85, 20.34], [-1.69, 3.29, 21.54], [4.12, 5.96, 21.61], [1.56, 6.71, 22.81], [0.82, 9.4, 22.83], [-2.44, 3.08, 23.41], [0.0, 5.74, 23.35], [-0.81, 2.06, 23.92], [-1.53, 4.76, 23.95], [0.76, 5.52, 25.1], [1.66, 8.17, 25.21], [-0.98, 3.58, 26.59], [3.13, 6.2, 26.62], [-0.11, 5.31, 26.8], [2.3, 7.9, 27.08], [-3.39, 4.25, 27.59], [0.73, 6.87, 27.62], [-2.03, 2.39, 28.98], [-3.1, 4.28, 48.75], [0.25, 0.64, 47.85], [0.14, 6.78, 47.1], [1.69, 1.83, 47.08], [-1.28, 1.78, 47.19], [-1.72, 8.31, 46.27], [2.1, 8.33, 46.49], [-1.31, 4.23, 45.67], [1.68, 4.25, 45.59], [0.15, 9.88, 45.51], [0.16, 5.43, 44.89], [1.92, 7.14, 43.94], [-1.59, 7.12, 43.9], [0.18, 8.82, 42.97], [0.18, 4.43, 42.38], [-3.21, 4.7, 42.24], [3.56, 4.7, 42.23], [-1.76, 5.94, 41.5], [2.12, 5.93, 41.49], [-1.29, 1.84, 40.75], [1.65, 1.85, 40.76], [0.17, 7.43, 40.6], [0.18, 3.04, 40.01], [1.94, 4.68, 39.05], [-1.58, 4.69, 39.06], [0.18, 6.33, 38.09], [0.18, 1.95, 37.51], [1.65, 7.53, 37.36], [-1.3, 7.52, 37.35], [-1.76, 3.45, 36.62], [2.12, 3.44, 36.61], [3.57, 4.67, 35.87], [-3.2, 4.67, 35.88], [0.17, 4.94, 35.72], [0.18, 0.59, 35.19], [1.97, 2.25, 34.21], [-1.58, 2.23, 34.15], [0.23, 3.82, 33.11], [0.21, 10.32, 32.68], [1.66, 5.07, 32.39], [-1.26, 5.02, 32.44], [3.08, 6.36, 31.71], [-2.64, 6.37, 31.9], [-1.22, 7.61, 31.2], [1.7, 7.71, 31.07], [0.3, 2.39, 30.39], [0.17, 8.91, 30.6], [3.25, 5.05, 29.3]], "largest_force_eV_per_A": 0.029}, "notes_on_the_results": {"known_limit": "An outer plane is only partly filled on KAgO(101) (which keeps K of a plane of K₂) and MgPdF₆(01-12) (which keeps F of a plane of F₂). Such a face's bare levels may be far from a real surface's, and so may the line-up where the crystals hardly bond. The comparison with measurements didn't count these among its partly filled polar planes. Our DFT code often warns that a k-mesh, which is shifted off Γ, lacks the crystal's symmetry. For 107 bulk crystals with that warning, the HSE06 gaps were within 0.1 eV of VASP's. Its effect on the slabs is untested.", "warnings": ["The joined cell has next to no gap in r²SCAN, so the offsets depend on how the states there are filled."]}, "run_times": ["structure search with the learned potential PET-MAD and D3 (144 atoms): 457 s on 16 vCPUs (AMD EPYC).", "r²SCAN+rVV10 potentials and edges of a bulk crystal in our DFT code, 2 runs (8 to 12 atoms): 13 to 14 s each on 16 vCPUs (AMD EPYC, Intel Xeon).", "HSE06 band edges of a bulk crystal in our DFT code, 2 runs (8 to 12 atoms): 20 to 21 s each on 16 vCPUs (AMD EPYC, Intel Xeon).", "r²SCAN+rVV10 relaxation of a slab in our DFT code, 3 runs (48 to 144 atoms): 39 to 939 s each on 16 vCPUs (AMD EPYC, Intel Xeon).", "r²SCAN+rVV10 single point of a slab in our DFT code, 3 runs (48 to 144 atoms): 58 to 285 s each on 16 vCPUs (AMD EPYC, Intel Xeon)."]}